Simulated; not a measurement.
{"formula": "Sr2Ag6Al3", "space_group": "R-3c", "property": "orbital make-up of the electronic states", "method": {"name": "r²SCAN, with Löwdin's projections of the states", "program": "our DFT code", "known_error": "In our tests on 61 crystals, our DFT code and VASP agreed within 0.05 eV on a centre and 1 point on a share nine times in ten, but another choice of orbitals often changes a share by 10 to 60% of itself, and typically moves a centre by 0.1 eV, or by 0.3 for an early metal's d and 0.7 for a metal's p."}, "notes": ["Our DFT code projects the states on free atoms' orbitals, made orthogonal by Löwdin's method, and our own script averages over energy, so counts and shares are approximate.", "A shell's centre is the mean energy of the middle 80% of its filled states, over all its element's atoms, and its marks are the means around their 10% and 90% points. Its count includes its share of the bonds, so a formally empty shell has one too.", "Energies are from the Fermi level, and states are counted down to −12 eV, or −17 for Al 3p. A shell may have gaps between its marks, so its centre is a mean and needn't be a level. Weight in a distant band can pull a mark far out, and the centre too.", "Densities of states are of both spins, and are converged to about 5%, except beside narrow peaks and in dips. Those at the Fermi level are averaged over about 0.1 eV, so beside a steep edge they take in its tail.", "The rest of the states lies in shells that aren't named, such as most elements' outer s, or in no orbital, as between the atoms. Most metals' empty p shells aren't projected on, so their neighbours' counts and shares take in part of that weight.", "The empty d shell of Sr is projected on for the shares, and not for the counts.", "The d shell of Sr is wide enough to take in part of the neighbours' states, so its weight at the Fermi level can be too high."], "values": {"filled_shells": {"Ag 4d": {"electrons_per_atom": 9.8, "centre_eV": -5.24, "lower_mark_eV": -6.1, "upper_mark_eV": -4.3}, "Al 3p": {"electrons_per_atom": 2.8, "centre_eV": -2.86, "lower_mark_eV": -6.4, "upper_mark_eV": -0.4}}, "states_at_the_fermi_level_per_eV_per_atom": 0.34, "mean_states_per_eV_per_atom_in_ranges_from_the_fermi_level": {"−1.5 to 0 eV": 0.35, "−0.3 to 0 eV": 0.37, "0 to 0.3 eV": 0.29, "0 to 1.5 eV": 0.35}, "shares_at_the_fermi_level_percent": {"Al 3p": 37, "Sr 4d": 25, "Ag 4d": 6, "the rest": 32}, "states_at_the_fermi_level_per_eV_per_atom_of_its_element": {"Sr 4d": 0.46, "Ag 4d": 0.035, "Al 3p": 0.46}}, "structure": {"cell": {"a": 8.517, "c": 22.253}, "sites": [["Sr", "12c", 0, 0, 0.0911], ["Ag", "36f", 0.0182, 0.3716, 0.3482], ["Al", "18e", 0.188, 0, 0.25]], "relaxed_in": "r²SCAN", "starting_structure": "a guess, made by putting other elements into another crystal's structure, and relaxing or resizing it with learned potentials"}, "ground_state": {"method": "r²SCAN", "program": "our DFT code", "energy_above_hull_meV_per_atom": 0, "magnetic_order": "none"}, "notes_on_the_results": {"notes": ["Within 1.5 eV of the Fermi level the density of states, per eV and atom and averaged over about 0.1 eV, is highest (0.57) at +0.85 eV. It stays above half of that from +0.33 to +1.18 eV. Within 1.5 eV of the Fermi level it is lowest (0.23) at +1.40 eV."]}, "run_times": {"this_property": ["Our DFT code, r²SCAN single point with density of states, 2 runs (22 atoms, 5×5×5 k-mesh, 10×10×10 k-mesh for the density of states): 82 to 93 s each on 16 vCPUs (Intel Xeon).", "Of these, the runs added for the analysis of the shells (methods run: r²SCAN) used 25 vCPU-minutes.", "Of these, the runs added for the analysis of the Fermi level (methods run: r²SCAN) used 22 vCPU-minutes.", "A calculation may also rest on runs that weren't added for it."]}}